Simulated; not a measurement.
{"formula": "Ag2P2O5F2", "space_group": "C2/c", "property": "effective masses", "method": {"name": "r²SCAN+rVV10 without spin–orbit coupling or phonons, as the bare bands' conductivity masses, averaged over each edge's carriers at 300 K", "program": "The DFT code and BoltzTraP2 26.3.1", "known_error": "We have no test on bands as narrow as its holes', whose masses depend strongly on the functional, and whose real carriers often hop as small polarons, while in our tests the electrons' masses of 12 semiconductors were 8% off HSE06's."}, "notes": ["A carrier's mass is the harmonic mean over directions.", "The distance to the next band is the least at one k-point, among the states within 0.1 eV of the edge.", "The remaining notes are on the crystal's structure and ground state.", "r²SCAN+rVV10 puts Cu's and Ag's filled d levels too high, so such a compound's gap is typically 0.8 to 1.5 eV too narrow, and can close."], "values": {"electron_mass_mₑ": 0.5, "electron_masses_by_direction_mₑ": {"at 10° from c": 0.46, "at 10° from the normal to the bc plane": 0.5, "along b": 0.54}, "electron_density_of_states_mass_mₑ": 0.49, "effective_density_of_conduction_states_at_300_K_per_cm3": 8.7e+18, "conduction_bottom_at": "Γ", "distance_to_the_next_conduction_band_eV": 3.02, "hole_mass_mₑ": 5.4, "hole_masses_by_direction_mₑ": {"at 15° from c": 2.2, "at 15° from the normal to the bc plane": 12, "along b": 34}, "hole_density_of_states_mass_mₑ": 7.2, "effective_density_of_valence_states_at_300_K_per_cm3": 4.8e+20, "valence_top_at": "Γ", "distance_to_the_next_valence_band_eV": 0.0}, "structure": {"cell": {"a": 11.863, "b": 7.425, "c": 6.522, "beta": 90.94}, "sites": [["Ag", "8f", 0.1389, 0.1289, 0.3741], ["P", "8f", 0.1043, 0.2924, 0.8688], ["O", "4e", 0, 0.6158, 0.25], ["O", "8f", 0.0628, 0.177, 0.0388], ["O", "8f", 0.1864, 0.2136, 0.7233], ["F", "8f", 0.1559, 0.4684, 0.9595]], "relaxed_in": "r²SCAN+rVV10", "starting_structure": "a guess, made by putting other elements into another crystal's structure, and relaxing or resizing it with learned potentials"}, "ground_state": {"method": "r²SCAN+rVV10", "program": "dft", "energy_above_hull_meV_per_atom": 2, "magnetic_order": "none"}, "run_times": {"this_property": ["r²SCAN+rVV10 single point with band energies, 5 runs (22 atoms, 30 k-points): from 9 s (bands at 57 k-points) to 31 s (bands at 320 k-points) on 16 vCPUs (AMD EPYC), summing to 1.8 min.", "BoltzTraP2, band interpolation and Boltzmann transport (22 atoms, 5 bands, 483 irreducible k-points): 8 s on 4 vCPUs (AMD EPYC).", "Together these used 29 vCPU-minutes."]}}